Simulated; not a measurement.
{"formula": "RaMoO4", "space_group": "I4_1/a", "property": "band gap", "method": {"name": "HSE06, without phonons or spin–orbit coupling, but for the values that name the coupling", "program": "dft"}, "notes": ["The change that spin–orbit coupling makes to the gap is from HSE06 made self-consistent with it.", "The remaining notes are on the crystal's structure and ground state.", "Nearly all the compounds of Ra from which the hull is built are copies of like elements' compounds, so a missing competing phase is likelier than usual."], "structure": {"origin_choice": 2, "cell": {"a": 5.707, "c": 13.19}, "sites": [["Ra", "4a", 0, 0.25, 0.125], ["Mo", "4b", 0, 0.25, 0.625], ["O", "16f", 0.1101, 0.0177, 0.7003]], "relaxed_in": "r²SCAN", "starting_structure": "a guess, made by putting other elements into another crystal's structure, with its cell estimated from like compounds, by learned potentials and a fit to DFT's volumes"}, "values": {"band_gap_eV": 5.64, "gap_type": "direct", "valence_top_at": "Γ", "conduction_bottom_at": "Γ", "least_direct_gap_eV": 5.64, "band_gap_with_spin_orbit_eV": 5.61, "least_direct_gap_with_spin_orbit_eV": 5.61}, "ground_state": {"method": "r²SCAN", "program": "dft", "energy_above_hull_meV_per_atom": 0, "band_gap_eV": 4.58, "band_gap_with_spin_orbit_eV": 4.55, "magnetic_order": "none"}, "notes_on_the_results": {"on_the_method": {"known_error": "In our tests on 35 oxides of early transition metals to which it gave over 4 eV, HSE06's gap was always wider than the measured one, mostly an edge of absorption, by 1.0 eV on average."}}, "run_times": {"this_property": ["HSE06 single point with band energies (12 atoms, 32 k-points, bands at 4 k-points): 29 s on 16 vCPUs (Intel Xeon).", "HSE06 single point (12 atoms, 16 k-points): 9 s on 16 vCPUs (Intel Xeon).", "HSE06+SOC single point (12 atoms, 16 k-points): 1.7 min on 32 vCPUs (Intel Xeon).", "Together these used 65 vCPU-minutes."]}}